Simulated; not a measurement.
{"material": "Fm-3m NaI(100) on Fm-3m LiBr(100)", "family": "junctions of semiconductors and insulators", "design": {"substrate": "LiBr", "film": "NaI", "fit": 1}, "method": "One abrupt interface between two stoichiometric slabs in vacuum, at 0 K, with the film strained to the substrate. Indices are on the axes of each space group's standard setting. Each crystal was relaxed beforehand in r²SCAN+rVV10 in VASP. The learned potential PET-MAD ranked its faces and endings, and with D3 chose the arrangement, and but for magnetic metals and some other magnets set the film's thinning and inner displacements and each slab's far face, which DFT holds as they are. r²SCAN+rVV10 in our DFT code (PAW, 480 eV, dipole correction) relaxed up to 6 Å on each side of the interface, and the same atoms of each slab alone, for up to three pairs of endings. The values are those of the pair with the highest work of separation less the cost of its two cuts, which is the potential's less what the bare slabs gain in DFT. Band edges are those of the unstrained bulk crystals in HSE06, plus any spin–orbit shift from r²SCAN in VASP, lined up by the atoms' potentials in each slab's middle, and followed to the interface along any field there.", "check_against_measurements": {"summary": "The valence offsets were compared with published measurements on 103 pairs, whatever face was measured, and the conduction offsets on 40, many of them derived from measured gaps. They were 0.91 and 0.93 eV off (root mean square). Half of the valence offsets were within 0.38 eV, but 19 missed by over 1 eV, and the worst by 3.9 eV. Sorted afterwards, those with a face that is said to be made neutral by a partly filled plane, or with a warning of a field, did no better than predicting no change, and those with a gap of over 6 eV were about 1.2 eV off. The work and the dipole are unchecked. About a fifth of the library was added after this comparison: most of its magnets, ordered alloys and semimetals, every crystal of over 24 atoms, and those with Pr, Nd or a noble gas.", "properties": {"valence offset": {"bar": "missed, with a mean error in a change of 0.92 eV, against a bar of 0.35 and 1.76 for predicting no change", "least_change_taken_as_resolved": "0.95 eV"}, "conduction offset": {"bar": "missed, with a mean error in a change of 0.70 eV, against a bar of 0.35 and 1.42 for predicting no change", "least_change_taken_as_resolved": "0.95 eV"}}}, "known_limit": "Our DFT code often warns that a k-mesh, which is shifted off Γ, lacks the crystal's symmetry. For 107 bulk crystals with that warning, the HSE06 gaps were within 0.1 eV of VASP's. Its effect on the slabs is untested.", "warnings": ["Nothing tests how far the two crystals would react in time, or whether this interface could be grown. Other faces, endings or oxygen contents can give very different values."], "substrate": {"formula": "LiBr", "space_group": "Fm-3m", "lattice_lengths_A": [5.442, 5.442, 5.442], "face": "(100)", "cells_in_the_ending": 1, "outer_planes_before_relaxing": "LiBr, LiBr at 2.7 Å", "on_the_relaxed_bare_face": "each element's outermost atom lies at a depth of 0.0 Å for Br and 0.2 Å for Li", "hse06_gap_eV": 6.13, "r2scan_rvv10_gap_without_spin_orbit_coupling_eV": 5.91, "spin_orbit_coupling_included": true, "bare_ionisation_energy_eV": 7.14, "bare_electron_affinity_eV": 1.0}, "film": {"formula": "NaI", "space_group": "Fm-3m", "lattice_lengths_A": [6.381, 6.381, 6.381], "face": "(100)", "cells_in_the_ending": 1, "outer_planes_before_relaxing": "NaI, NaI at 3.2 Å", "on_the_relaxed_bare_face": "each element's outermost atom lies at a depth of 0.0 Å for I and 0.2 Å for Na", "note": "The lattice lengths are the unstrained crystal's, and the bare levels the strained film's.", "hse06_gap_eV": 4.47, "r2scan_rvv10_gap_without_spin_orbit_coupling_eV": 4.49, "spin_orbit_coupling_included": true, "bare_ionisation_energy_eV": 6.21, "bare_electron_affinity_eV": 1.74}, "fit": "4 cells of NaI(100) on 5 of LiBr(100), with [01-1] along [01-3], in 74.0 Å² and 118 atoms; the film is strained by −4.7% and −4.7% in the plane and +2.3% along its normal", "values": {"valence_offset_eV": 0.92, "conduction_offset_eV": -0.75, "work_of_separation_J_per_m2": 0.17, "shortest_distance_across_A": 3.18, "interface_dipole_eV": -0.01, "alignment": "straddling (type I), with the lower conduction edge in NaI and the higher valence edge in NaI"}, "standard_errors": {}, "definitions": {"valence_offset_eV": "The film's valence edge less the substrate's.", "conduction_offset_eV": "The film's conduction edge less the substrate's.", "work_of_separation_J_per_m2": "The energy to part the interface into two relaxed slabs, with the film still strained.", "shortest_distance_across_A": "The shortest distance between an atom of the substrate and one of the film.", "interface_dipole_eV": "How far joining raises the film's levels against the substrate's, from where a common vacuum level puts them."}, "search": ["the learned potential PET-MAD, with D3's dispersion, relaxed 32 placings, and has a work of separation of 0.22 J/m² for this one", "LiBr ends, before relaxing and in one cell of its face, in LiBr, LiBr at 2.7 Å", "NaI ends, before relaxing and in one cell of its face, in NaI, NaI at 3.2 Å"], "other_endings": [], "bonding": "shortest distance across 3.18 Å (Na–Br, the film's atom first); contacts within 1.17 times their covalent radii and 0.7 Å of both atoms' shortest: Na–Br 1.4 per nm² at 3.18 Å", "structure": {"cell_A": [[3.848, 7.696, 0.0], [-7.696, 3.848, 0.0], [0.0, 0.0, 50.4]], "symbols": "Li Br Li Br Li Br Li Br Li Br Li Br Li Br Li Br Li Br Li Br Li Br Li Br Li Br Li Br Li Br Li Br Li Br Li Br Li Br Li Br Li Br Li Br Li Br Li Br Li Br Li Br Li Br Li Br Li Br Li Br Li Br Li Br Li Br Li Br Li Br Na I Na I Na I Na I Na I Na I Na I Na I Na I Na I Na I Na I Na I Na I Na I Na I Na I Na I Na I Na I Na I Na I Na I Na I", "substrate_atoms": 70, "positions_from_the_learned_potential_A": [[-3.85, 7.7, 7.31], [-1.92, 5.77, 7.07], [-1.91, 5.78, 9.79], [-3.85, 7.69, 9.87], [-3.85, 3.85, 12.55], [-1.92, 5.77, 12.55], [-1.92, 5.77, 15.27], [-3.85, 3.85, 15.27], [-3.85, 3.85, 17.99], [-1.92, 5.77, 17.99], [-1.91, 5.76, 20.75], [-3.87, 3.87, 20.7], [-3.92, 3.8, 23.28], [-1.88, 5.73, 23.41], [-7.69, 3.85, 7.31], [-1.92, 9.62, 7.07], [-1.91, 9.63, 9.79], [-3.85, 11.54, 9.87], [-3.85, 7.7, 12.55], [-1.92, 9.62, 12.55], [-1.92, 9.62, 15.27], [-3.85, 7.7, 15.27], [-3.85, 7.7, 17.99], [-1.92, 9.62, 17.99], [-1.95, 9.62, 20.74], [-3.86, 7.67, 20.7], [-3.8, 7.65, 23.29], [-1.96, 9.58, 23.4], [0.0, 3.85, 7.31], [-5.77, 5.77, 7.07], [-5.76, 5.78, 9.79], [0.0, 3.84, 9.87], [0.0, 0.0, 12.55], [-5.77, 5.77, 12.55], [-5.77, 5.77, 15.27], [0.0, 0.0, 15.27], [0.0, 0.0, 17.99], [-5.77, 5.77, 17.99], [-5.77, 5.79, 20.65], [-7.68, 3.88, 20.7], [-0.07, 0.07, 23.28], [-5.78, 5.78, 23.66], [0.0, 7.7, 7.31], [1.93, 5.77, 7.07], [1.94, 5.78, 9.79], [0.0, 7.69, 9.87], [-0.0, 3.85, 12.55], [1.92, 5.77, 12.55], [1.92, 5.77, 15.27], [-0.0, 3.85, 15.27], [-0.0, 3.85, 17.99], [1.92, 5.77, 17.99], [1.95, 5.78, 20.73], [0.03, 3.84, 20.7], [0.06, 3.92, 23.28], [1.97, 5.83, 23.4], [-3.85, 3.85, 7.31], [-1.92, 1.92, 7.07], [-1.91, 1.93, 9.79], [-3.85, 3.84, 9.87], [-0.0, 7.7, 12.55], [-1.92, 1.92, 12.55], [-1.92, 1.92, 15.27], [-0.0, 7.7, 15.27], [-0.0, 7.7, 17.99], [-1.92, 1.92, 17.99], [-1.93, 1.95, 20.74], [0.0, 7.69, 20.65], [0.01, 7.7, 23.18], [-1.98, 1.96, 23.4], [-2.92, 6.82, 43.08], [-5.81, 5.86, 43.33], [-5.82, 5.85, 40.04], [-2.93, 6.81, 39.96], [-2.93, 6.81, 36.75], [-5.82, 5.85, 36.75], [-5.82, 5.85, 33.48], [-2.93, 6.81, 33.48], [-2.95, 6.8, 30.19], [-5.82, 5.85, 30.24], [-5.82, 5.84, 26.78], [-2.95, 6.85, 26.96], [-4.85, 2.97, 43.08], [-3.88, 9.7, 43.33], [-3.89, 9.7, 40.04], [-4.85, 2.97, 39.96], [-4.85, 2.96, 36.75], [-3.89, 9.7, 36.75], [-3.89, 9.7, 33.48], [-4.85, 2.96, 33.48], [-4.85, 2.98, 30.19], [-3.89, 9.69, 30.28], [-3.89, 9.69, 27.07], [-4.81, 2.97, 26.97], [0.93, 4.89, 43.08], [-1.96, 3.93, 43.33], [-1.97, 3.93, 40.04], [0.92, 4.89, 39.96], [0.92, 4.89, 36.75], [-1.97, 3.93, 36.75], [-1.97, 3.93, 33.48], [0.92, 4.89, 33.48], [0.92, 4.87, 30.19], [-1.96, 3.93, 30.27], [-1.97, 3.92, 27.05], [0.88, 4.87, 26.97], [-1.0, 1.05, 43.08], [-0.04, 7.78, 43.33], [-0.04, 7.78, 40.04], [-1.01, 1.04, 39.96], [-1.01, 1.04, 36.75], [-0.04, 7.77, 36.75], [-0.04, 7.77, 33.48], [-1.01, 1.04, 33.48], [-1.0, 1.04, 30.2], [-0.05, 7.77, 30.3], [-0.05, 7.77, 27.17], [-0.99, 0.99, 26.99]], "relaxed_positions_A": [[-3.85, 7.7, 7.31], [-1.92, 5.77, 7.07], [-1.91, 5.78, 9.79], [-3.85, 7.69, 9.87], [-3.85, 3.85, 12.55], [-1.92, 5.77, 12.55], [-1.92, 5.77, 15.27], [-3.85, 3.85, 15.27], [-3.85, 3.85, 17.99], [-1.92, 5.77, 17.99], [-1.92, 5.76, 20.76], [-3.88, 3.87, 20.69], [-3.91, 3.8, 23.32], [-1.88, 5.74, 23.4], [-7.69, 3.85, 7.31], [-1.92, 9.62, 7.07], [-1.91, 9.63, 9.79], [-3.85, 11.54, 9.87], [-3.85, 7.7, 12.55], [-1.92, 9.62, 12.55], [-1.92, 9.62, 15.27], [-3.85, 7.7, 15.27], [-3.85, 7.7, 17.99], [-1.92, 9.62, 17.99], [-1.95, 9.62, 20.76], [-3.86, 7.67, 20.7], [-3.79, 7.66, 23.34], [-1.96, 9.58, 23.39], [0.0, 3.85, 7.31], [-5.77, 5.77, 7.07], [-5.76, 5.78, 9.79], [0.0, 3.84, 9.87], [0.0, 0.0, 12.55], [-5.77, 5.77, 12.55], [-5.77, 5.77, 15.27], [0.0, 0.0, 15.27], [0.0, 0.0, 17.99], [-5.77, 5.77, 17.99], [-5.77, 5.78, 20.69], [-7.68, 3.88, 20.69], [-0.06, 0.07, 23.31], [-5.78, 5.79, 23.66], [0.0, 7.7, 7.31], [1.93, 5.77, 7.07], [1.94, 5.78, 9.79], [0.0, 7.69, 9.87], [0.0, 3.85, 12.55], [1.92, 5.77, 12.55], [1.92, 5.77, 15.27], [0.0, 3.85, 15.27], [0.0, 3.85, 17.99], [1.92, 5.77, 17.99], [1.95, 5.79, 20.75], [0.03, 3.84, 20.69], [0.05, 3.92, 23.32], [1.97, 5.83, 23.39], [-3.85, 3.85, 7.31], [-1.92, 1.92, 7.07], [-1.91, 1.93, 9.79], [-3.85, 3.84, 9.87], [0.0, 7.7, 12.55], [-1.92, 1.92, 12.55], [-1.92, 1.92, 15.27], [0.0, 7.7, 15.27], [0.0, 7.7, 17.99], [-1.92, 1.92, 17.99], [-1.94, 1.96, 20.75], [-0.0, 7.7, 20.64], [0.0, 7.7, 23.19], [-1.98, 1.97, 23.39], [-2.92, 6.82, 43.13], [-5.81, 5.86, 43.38], [-5.82, 5.85, 40.09], [-2.93, 6.81, 40.01], [-2.93, 6.81, 36.8], [-5.82, 5.85, 36.8], [-5.82, 5.85, 33.53], [-2.93, 6.81, 33.53], [-2.95, 6.81, 30.24], [-5.82, 5.86, 30.23], [-5.82, 5.85, 26.84], [-2.95, 6.87, 26.95], [-4.85, 2.97, 43.13], [-3.89, 9.7, 43.38], [-3.89, 9.7, 40.09], [-4.85, 2.97, 40.01], [-4.85, 2.96, 36.8], [-3.89, 9.7, 36.8], [-3.89, 9.7, 33.53], [-4.85, 2.96, 33.53], [-4.86, 2.99, 30.24], [-3.89, 9.7, 30.29], [-3.89, 9.71, 27.14], [-4.81, 2.98, 26.96], [0.92, 4.89, 43.13], [-1.96, 3.93, 43.38], [-1.97, 3.93, 40.09], [0.92, 4.89, 40.01], [0.92, 4.89, 36.8], [-1.97, 3.93, 36.8], [-1.97, 3.93, 33.53], [0.92, 4.89, 33.53], [0.92, 4.88, 30.24], [-1.97, 3.93, 30.29], [-1.97, 3.94, 27.13], [0.87, 4.88, 26.97], [-1.0, 1.05, 43.13], [-0.04, 7.78, 43.38], [-0.05, 7.78, 40.09], [-1.01, 1.04, 40.01], [-1.01, 1.04, 36.8], [-0.04, 7.77, 36.8], [-0.04, 7.77, 33.53], [-1.01, 1.04, 33.53], [-0.99, 1.05, 30.25], [-0.05, 7.78, 30.32], [-0.05, 7.78, 27.22], [-0.99, 1.0, 26.98]], "largest_force_eV_per_A": 0.036}, "run_times": ["structure search with the learned potential PET-MAD and D3 (118 atoms): 120 s on 16 vCPUs (AMD EPYC).", "r²SCAN+rVV10 potentials and edges of a bulk crystal in our DFT code, 2 runs (2 atoms): 5 to 7 s each on 16 vCPUs (AMD EPYC, Intel Xeon).", "HSE06 band edges of a bulk crystal in our DFT code, 2 runs (2 atoms): 5 s each on 16 vCPUs (AMD EPYC).", "r²SCAN+rVV10 relaxation of a slab in our DFT code, 3 runs (48 to 118 atoms): 20 to 456 s each on 16 vCPUs (Intel Xeon).", "r²SCAN+rVV10 single point of a slab in our DFT code, 3 runs (48 to 118 atoms): 42 to 211 s each on 16 vCPUs (Intel Xeon)."]}